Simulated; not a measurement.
{"material": "P-3m1 Nd₂O₂S(0001) on I4/mmm SrO₂(001)", "family": "junctions of semiconductors and insulators", "design": {"substrate": "SrO2", "film": "Nd2O2S", "fit": 1}, "method": "One abrupt interface between two stoichiometric slabs in vacuum, at 0 K, with the film strained to the substrate. Indices are on the axes of each space group's standard setting. Each crystal was relaxed beforehand in r²SCAN+rVV10 in VASP. The learned potential PET-MAD ranked its faces and endings, and with D3 chose the arrangement, and but for magnetic metals and some other magnets set the film's thinning and inner displacements and each slab's far face, which DFT holds as they are. r²SCAN+rVV10 in our DFT code (PAW, 480 eV, dipole correction) relaxed up to 6 Å on each side of the interface, and the same atoms of each slab alone, for up to three pairs of endings. The values are those of the pair with the highest work of separation less the cost of its two cuts, which is the potential's less what the bare slabs gain in DFT. Band edges are those of the unstrained bulk crystals in HSE06, plus any spin–orbit shift from r²SCAN in VASP, lined up by the atoms' potentials in each slab's middle, and followed to the interface along any field there.", "check_against_measurements": {"summary": "The valence offsets were compared with published measurements on 103 pairs, whatever face was measured, and the conduction offsets on 40, many of them derived from measured gaps. They were 0.91 and 0.93 eV off (root mean square). Half of the valence offsets were within 0.38 eV, but 19 missed by over 1 eV, and the worst by 3.9 eV. Sorted afterwards, those with a face that is said to be made neutral by a partly filled plane, or with a warning of a field, did no better than predicting no change, and those with a gap of over 6 eV were about 1.2 eV off. The work and the dipole are unchecked. About a fifth of the library was added after this comparison: most of its magnets, ordered alloys and semimetals, every crystal of over 24 atoms, and those with Pr, Nd or a noble gas.", "properties": {"valence offset": {"bar": "missed, with a mean error in a change of 0.92 eV, against a bar of 0.35 and 1.76 for predicting no change", "least_change_taken_as_resolved": "0.95 eV"}, "conduction offset": {"bar": "missed, with a mean error in a change of 0.70 eV, against a bar of 0.35 and 1.42 for predicting no change", "least_change_taken_as_resolved": "0.95 eV"}}}, "known_limit": "Our DFT code often warns that a k-mesh, which is shifted off Γ, lacks the crystal's symmetry. For 107 bulk crystals with that warning, the HSE06 gaps were within 0.1 eV of VASP's. Its effect on the slabs is untested.", "warnings": ["The 4f electrons of Nd are held in the core, as for a trivalent atom, by pslibrary's PAW files with an added f projector that was set by agreement with VASP.", "In real Nd₂O₂S, 4f levels can lie inside this gap, which may then be narrower by half an eV or more, and neither code has them.", "Nothing tests how far the two crystals would react in time, or whether this interface could be grown. Other faces, endings or oxygen contents can give very different values."], "substrate": {"formula": "SrO2", "space_group": "I4/mmm", "lattice_lengths_A": [3.532, 3.532, 6.64], "face": "(001)", "cells_in_the_ending": 1, "outer_planes_before_relaxing": "O, Sr at 0.7 Å, O at 1.5 Å", "on_the_relaxed_bare_face": "each element's outermost atom lies at a depth of 0.0 Å for O and 0.8 Å for Sr", "hse06_gap_eV": 4.7, "r2scan_rvv10_gap_without_spin_orbit_coupling_eV": 3.46, "spin_orbit_coupling_included": true, "bare_ionisation_energy_eV": 5.97, "bare_electron_affinity_eV": 1.27}, "film": {"formula": "Nd2O2S", "space_group": "P-3m1", "lattice_lengths_A": [3.958, 3.958, 6.808], "face": "(0001)", "cells_in_the_ending": 1, "outer_planes_before_relaxing": "O, Nd at 0.6 Å, S at 2.5 Å", "on_the_relaxed_bare_face": "each element's outermost atom lies at a depth of 0.0 Å for O, 0.6 Å for Nd and 2.4 Å for S", "note": "The lattice lengths are the unstrained crystal's, and the bare levels the strained film's.", "hse06_gap_eV": 3.89, "r2scan_rvv10_gap_without_spin_orbit_coupling_eV": 3.18, "spin_orbit_coupling_included": true, "bare_ionisation_energy_eV": 5.54, "bare_electron_affinity_eV": 1.65}, "fit": "7 cells of Nd₂O₂S(0001) on 8 of SrO₂(001), with [1-100] along [100], in 99.8 Å² and 249 atoms; the film is strained by +3.0% and +2.0% in the plane and −2.3% along its normal", "values": {"valence_offset_eV": 0.83, "conduction_offset_eV": 0.01, "work_of_separation_J_per_m2": 0.87, "shortest_distance_across_A": 2.53, "interface_dipole_eV": 0.39, "alignment": "between types I and II, as the two conduction edges are nearly level"}, "standard_errors": {}, "definitions": {"valence_offset_eV": "The film's valence edge less the substrate's.", "conduction_offset_eV": "The film's conduction edge less the substrate's.", "work_of_separation_J_per_m2": "The energy to part the interface into two relaxed slabs, with the film still strained.", "shortest_distance_across_A": "The shortest distance between an atom of the substrate and one of the film.", "interface_dipole_eV": "How far joining raises the film's levels against the substrate's, from where a common vacuum level puts them."}, "search": ["the learned potential PET-MAD, with D3's dispersion, relaxed 32 placings, and has a work of separation of 0.86 J/m² for this one", "SrO₂ ends, before relaxing and in one cell of its face, in O, Sr at 0.7 Å, O at 1.5 Å", "Nd₂O₂S ends, before relaxing and in one cell of its face, in O, Nd at 0.6 Å, S at 2.5 Å", "the potential has no spin, and was given La in place of Nd"], "other_endings": [], "bonding": "shortest distance across 2.53 Å (Nd–O, the film's atom first); contacts within 1.17 times their covalent radii and 0.7 Å of both atoms' shortest: Nd–O 6.0 per nm² at 2.53–2.81 Å, O–Sr 5.0 per nm² at 2.58–2.75 Å, Nd–Sr 1.0 per nm² at 3.79 Å", "structure": {"cell_A": [[-7.063, 0.0, 0.0], [-3.532, -14.127, 0.0], [0.0, 0.0, 51.84]], "symbols": "O Sr O O Sr O O Sr O O Sr O O Sr O O Sr O O Sr O O Sr O O Sr O O Sr O O Sr O O Sr O O Sr O O Sr O O Sr O O Sr O O Sr O O Sr O O Sr O O Sr O O Sr O O Sr O O Sr O O Sr O O Sr O O Sr O O Sr O O Sr O O Sr O O Sr O O Sr O O Sr O O Sr O O Sr O O Sr O O Sr O O Sr O O Sr O O Sr O O Sr O O Sr O O Sr O O Sr O O Sr O O Sr O O Sr O O Sr O O Sr O O Nd S Nd O O Nd S Nd O O Nd S Nd O O Nd S Nd O O Nd S Nd O O Nd S Nd O O Nd S Nd O O Nd S Nd O O Nd S Nd O O Nd S Nd O O Nd S Nd O O Nd S Nd O O Nd S Nd O O Nd S Nd O O Nd S Nd O O Nd S Nd O O Nd S Nd O O Nd S Nd O O Nd S Nd O O Nd S Nd O O Nd S Nd O", "substrate_atoms": 144, "positions_from_the_learned_potential_A": [[-3.54, -7.07, 6.54], [-5.3, -8.84, 7.34], [-3.53, -7.07, 8.05], [-5.31, -8.82, 9.89], [-7.07, -10.59, 10.64], [-5.3, -8.83, 11.38], [-7.06, -10.6, 13.21], [-5.3, -8.83, 13.95], [-7.06, -10.6, 14.7], [-5.3, -8.83, 16.53], [-7.06, -10.6, 17.27], [-5.3, -8.83, 18.02], [-7.06, -10.6, 19.85], [-5.3, -8.83, 20.57], [-7.07, -10.59, 21.35], [-5.33, -8.89, 23.21], [-7.06, -10.57, 23.98], [-5.23, -8.88, 24.71], [-3.54, -3.54, 6.54], [-5.3, -5.3, 7.34], [-3.53, -3.54, 8.05], [-5.31, -5.29, 9.89], [-7.07, -7.06, 10.64], [-5.3, -5.3, 11.38], [-7.06, -7.06, 13.21], [-5.3, -5.3, 13.95], [-7.06, -7.06, 14.7], [-5.3, -5.3, 16.53], [-7.06, -7.06, 17.27], [-5.3, -5.3, 18.02], [-7.06, -7.06, 19.85], [-5.29, -5.31, 20.56], [-7.06, -7.05, 21.35], [-5.29, -5.35, 23.23], [-7.06, -6.99, 23.95], [-5.27, -5.29, 24.72], [-3.54, -0.01, 6.54], [-5.3, -1.77, 7.34], [-3.53, -0.01, 8.05], [-5.31, -1.76, 9.89], [-7.07, -3.53, 10.64], [-5.3, -1.77, 11.38], [-7.06, -3.53, 13.21], [-5.3, -1.77, 13.95], [-7.06, -3.53, 14.7], [-5.3, -1.77, 16.53], [-7.06, -3.53, 17.27], [-5.3, -1.77, 18.02], [-7.06, -3.53, 19.85], [-5.28, -1.77, 20.54], [-7.04, -3.52, 21.34], [-5.23, -1.77, 23.22], [-7.07, -3.47, 23.79], [-5.36, -1.76, 24.71], [-7.07, -7.07, 6.54], [-8.83, -8.84, 7.34], [-7.07, -7.07, 8.05], [-8.84, -8.82, 9.89], [-3.54, -10.59, 10.64], [-8.83, -8.83, 11.38], [-3.53, -10.6, 13.21], [-8.83, -8.83, 13.95], [-3.53, -10.6, 14.7], [-8.83, -8.83, 16.53], [-3.53, -10.6, 17.27], [-8.83, -8.83, 18.02], [-3.53, -10.6, 19.85], [-8.82, -8.82, 20.56], [-3.51, -10.61, 21.34], [-8.82, -8.76, 23.22], [-3.53, -10.65, 23.78], [-8.8, -8.85, 24.72], [-7.07, -3.54, 6.54], [-1.77, -5.3, 7.34], [-7.07, -3.54, 8.05], [-1.78, -5.29, 9.89], [-3.54, -7.06, 10.64], [-1.77, -5.3, 11.38], [-3.53, -7.06, 13.21], [-1.77, -5.3, 13.95], [-3.53, -7.06, 14.7], [-1.77, -5.3, 16.53], [-3.53, -7.06, 17.27], [-1.77, -5.3, 18.02], [-3.53, -7.06, 19.85], [-1.77, -5.3, 20.57], [-3.52, -7.08, 21.35], [-1.81, -5.22, 23.21], [-3.53, -7.13, 23.95], [-1.69, -5.25, 24.71], [-0.0, -0.01, 6.54], [-1.77, -1.77, 7.34], [-0.0, -0.01, 8.05], [-1.78, -1.76, 9.89], [-3.54, -3.53, 10.64], [-1.77, -1.77, 11.38], [-3.53, -3.53, 13.21], [-1.77, -1.77, 13.95], [-3.53, -3.53, 14.7], [-1.77, -1.77, 16.53], [-3.53, -3.53, 17.27], [-1.77, -1.77, 18.02], [-3.53, -3.53, 19.85], [-1.78, -1.77, 20.57], [-3.54, -3.55, 21.35], [-1.82, -1.72, 23.16], [-3.53, -3.55, 23.99], [-1.69, -1.74, 24.67], [-3.54, -10.6, 6.54], [-5.3, -12.37, 7.34], [-3.53, -10.6, 8.05], [-5.31, -12.36, 9.89], [-7.07, -14.13, 10.64], [-5.3, -12.36, 11.38], [-3.53, 0.0, 13.21], [-5.3, -12.36, 13.95], [-3.53, 0.0, 14.7], [-5.3, -12.36, 16.53], [-3.53, 0.0, 17.27], [-5.3, -12.36, 18.02], [-3.53, 0.0, 19.85], [-5.32, -12.36, 20.57], [-3.55, -0.0, 21.34], [-5.36, -12.39, 23.16], [-7.06, -14.12, 23.99], [-5.21, -12.38, 24.67], [-7.07, -10.6, 6.54], [-8.83, -12.37, 7.34], [-7.07, -10.6, 8.05], [-8.84, -12.36, 9.89], [-3.54, -14.13, 10.64], [-8.83, -12.36, 11.38], [0.0, 0.0, 13.21], [-8.83, -12.36, 13.95], [0.0, 0.0, 14.7], [-8.83, -12.36, 16.53], [0.0, 0.0, 17.27], [-8.83, -12.36, 18.02], [0.0, 0.0, 19.85], [-8.81, -12.36, 20.54], [-7.03, -0.0, 21.33], [-8.78, -12.34, 23.21], [-3.54, -14.12, 23.73], [-8.88, -12.37, 24.7], [-1.39, -0.01, 45.3], [-7.28, -2.03, 44.74], [-6.1, -0.01, 42.78], [-1.39, -0.01, 40.83], [-7.27, -2.03, 40.18], [-1.39, -0.01, 38.44], [-7.27, -2.03, 37.85], [-6.09, -0.01, 35.99], [-1.38, -0.01, 34.12], [-7.27, -2.03, 33.53], [-1.39, -0.01, 31.79], [-7.27, -2.03, 31.13], [-6.1, -0.01, 29.22], [-1.42, -0.02, 27.25], [-7.29, -2.14, 26.84], [-4.92, -2.03, 45.3], [-3.75, -4.05, 44.74], [-2.57, -2.03, 42.78], [-4.92, -2.03, 40.83], [-3.74, -4.05, 40.18], [-4.92, -2.03, 38.44], [-3.74, -4.05, 37.85], [-2.56, -2.03, 35.99], [-4.92, -2.03, 34.12], [-3.74, -4.05, 33.53], [-4.92, -2.03, 31.79], [-3.74, -4.05, 31.13], [-2.57, -2.02, 29.22], [-4.95, -2.0, 27.22], [-3.68, -3.87, 26.64], [-4.92, -6.07, 45.3], [-3.75, -8.08, 44.74], [-2.57, -6.07, 42.78], [-4.92, -6.07, 40.83], [-3.74, -8.08, 40.18], [-4.92, -6.07, 38.44], [-3.74, -8.08, 37.85], [-2.56, -6.07, 35.99], [-4.92, -6.07, 34.12], [-3.74, -8.08, 33.53], [-4.92, -6.07, 31.79], [-3.74, -8.08, 31.13], [-2.55, -6.05, 29.22], [-4.95, -6.01, 27.23], [-3.69, -7.83, 26.68], [-1.39, -4.05, 45.3], [-7.28, -6.07, 44.74], [-6.1, -4.05, 42.78], [-1.39, -4.05, 40.83], [-7.27, -6.07, 40.18], [-1.39, -4.05, 38.44], [-7.27, -6.07, 37.85], [-6.09, -4.05, 35.99], [-1.38, -4.05, 34.12], [-7.27, -6.07, 33.53], [-1.39, -4.05, 31.79], [-7.27, -6.07, 31.13], [-6.09, -4.06, 29.23], [-1.42, -4.08, 27.24], [-7.22, -6.32, 26.68], [-4.92, -10.1, 45.3], [-3.75, -12.12, 44.74], [-2.57, -10.1, 42.78], [-4.92, -10.1, 40.83], [-3.74, -12.12, 40.18], [-4.92, -10.1, 38.44], [-3.74, -12.12, 37.85], [-2.56, -10.1, 35.99], [-4.92, -10.1, 34.12], [-3.74, -12.12, 33.53], [-4.92, -10.1, 31.79], [-3.74, -12.12, 31.12], [-2.56, -10.09, 29.22], [-4.96, -10.09, 27.24], [-3.77, -12.04, 26.85], [-8.45, -8.09, 45.3], [-7.28, -10.1, 44.74], [-6.1, -8.08, 42.78], [-8.46, -8.09, 40.83], [-7.27, -10.1, 40.18], [-8.45, -8.08, 38.44], [-7.27, -10.1, 37.85], [-6.09, -8.09, 35.99], [-8.45, -8.08, 34.12], [-7.27, -10.1, 33.53], [-8.45, -8.08, 31.79], [-7.27, -10.1, 31.13], [-6.08, -8.11, 29.22], [-8.48, -8.14, 27.23], [-7.21, -10.28, 26.64], [-8.45, -12.12, 45.3], [-3.75, -0.01, 44.74], [-6.1, -12.12, 42.78], [-8.46, -12.12, 40.83], [-3.74, -0.01, 40.18], [-8.45, -12.12, 38.44], [-3.74, -0.01, 37.85], [-6.09, -12.12, 35.99], [-8.45, -12.12, 34.12], [-3.74, -0.01, 33.53], [-8.45, -12.12, 31.79], [-3.74, -0.01, 31.13], [-6.11, -12.13, 29.22], [-8.49, -12.15, 27.22], [-3.67, -0.01, 26.63]], "relaxed_positions_A": [[-3.54, -7.07, 6.54], [-5.3, -8.84, 7.34], [-3.53, -7.07, 8.05], [-5.31, -8.82, 9.89], [-7.07, -10.59, 10.64], [-5.3, -8.83, 11.38], [-7.06, -10.6, 13.21], [-5.3, -8.83, 13.95], [-7.06, -10.6, 14.7], [-5.3, -8.83, 16.53], [-7.06, -10.6, 17.27], [-5.3, -8.83, 18.02], [-7.06, -10.6, 19.85], [-5.3, -8.83, 20.61], [-7.08, -10.59, 21.34], [-5.34, -8.92, 23.19], [-7.06, -10.57, 24.01], [-5.23, -8.87, 24.69], [-3.54, -3.54, 6.54], [-5.3, -5.3, 7.34], [-3.53, -3.54, 8.05], [-5.31, -5.29, 9.89], [-7.07, -7.06, 10.64], [-5.3, -5.3, 11.38], [-7.06, -7.06, 13.21], [-5.3, -5.3, 13.95], [-7.06, -7.06, 14.7], [-5.3, -5.3, 16.53], [-7.06, -7.06, 17.27], [-5.3, -5.3, 18.02], [-7.06, -7.06, 19.85], [-5.28, -5.31, 20.59], [-7.06, -7.05, 21.34], [-5.28, -5.38, 23.22], [-7.06, -6.99, 23.98], [-5.27, -5.29, 24.71], [-3.54, -0.01, 6.54], [-5.3, -1.77, 7.34], [-3.53, -0.01, 8.05], [-5.31, -1.76, 9.89], [-7.07, -3.53, 10.64], [-5.3, -1.77, 11.38], [-7.06, -3.53, 13.21], [-5.3, -1.77, 13.95], [-7.06, -3.53, 14.7], [-5.3, -1.77, 16.53], [-7.06, -3.53, 17.27], [-5.3, -1.77, 18.02], [-7.06, -3.53, 19.85], [-5.28, -1.77, 20.57], [-7.04, -3.52, 21.33], [-5.22, -1.79, 23.21], [-7.06, -3.47, 23.8], [-5.37, -1.76, 24.69], [-7.07, -7.07, 6.54], [-8.83, -8.84, 7.34], [-7.07, -7.07, 8.05], [-8.84, -8.82, 9.89], [-3.54, -10.59, 10.64], [-8.83, -8.83, 11.38], [-3.53, -10.6, 13.21], [-8.83, -8.83, 13.95], [-3.53, -10.6, 14.7], [-8.83, -8.83, 16.53], [-3.53, -10.6, 17.27], [-8.83, -8.83, 18.02], [-3.53, -10.6, 19.85], [-8.82, -8.82, 20.59], [-3.51, -10.61, 21.33], [-8.81, -8.75, 23.22], [-3.53, -10.65, 23.8], [-8.81, -8.84, 24.71], [-7.07, -3.54, 6.54], [-1.77, -5.3, 7.34], [-7.07, -3.54, 8.05], [-1.78, -5.29, 9.89], [-3.54, -7.06, 10.64], [-1.77, -5.3, 11.38], [-3.53, -7.06, 13.21], [-1.77, -5.3, 13.95], [-3.53, -7.06, 14.7], [-1.77, -5.3, 16.53], [-3.53, -7.06, 17.27], [-1.77, -5.3, 18.02], [-3.53, -7.06, 19.85], [-1.77, -5.3, 20.61], [-3.52, -7.08, 21.34], [-1.81, -5.2, 23.2], [-3.53, -7.14, 23.98], [-1.7, -5.26, 24.69], [-0.0, -0.01, 6.54], [-1.77, -1.77, 7.34], [-0.0, -0.01, 8.05], [-1.78, -1.76, 9.89], [-3.54, -3.53, 10.64], [-1.77, -1.77, 11.38], [-3.53, -3.53, 13.21], [-1.77, -1.77, 13.95], [-3.53, -3.53, 14.7], [-1.77, -1.77, 16.53], [-3.53, -3.53, 17.27], [-1.77, -1.77, 18.02], [-3.53, -3.53, 19.85], [-1.78, -1.77, 20.6], [-3.54, -3.54, 21.34], [-1.83, -1.72, 23.14], [-3.53, -3.56, 24.01], [-1.69, -1.75, 24.63], [-3.54, -10.6, 6.54], [-5.3, -12.37, 7.34], [-3.53, -10.6, 8.05], [-5.31, -12.36, 9.89], [-7.07, -14.13, 10.64], [-5.3, -12.36, 11.38], [-3.53, 0.0, 13.21], [-5.3, -12.36, 13.95], [-3.53, 0.0, 14.7], [-5.3, -12.36, 16.53], [-3.53, 0.0, 17.27], [-5.3, -12.36, 18.02], [-3.53, 0.0, 19.85], [-5.32, -12.36, 20.6], [-3.56, -0.0, 21.33], [-5.36, -12.4, 23.13], [-7.06, -14.13, 24.01], [-5.22, -12.38, 24.63], [-7.07, -10.6, 6.54], [-8.83, -12.37, 7.34], [-7.07, -10.6, 8.05], [-8.84, -12.36, 9.89], [-3.54, -14.13, 10.64], [-8.83, -12.36, 11.38], [0.0, 0.0, 13.21], [-8.83, -12.36, 13.95], [0.0, 0.0, 14.7], [-8.83, -12.36, 16.53], [0.0, 0.0, 17.27], [-8.83, -12.36, 18.02], [0.0, 0.0, 19.85], [-8.81, -12.36, 20.56], [-7.03, -0.0, 21.32], [-8.75, -12.34, 23.21], [-3.53, -14.12, 23.74], [-8.9, -12.37, 24.69], [-1.41, -0.02, 45.05], [-7.29, -2.03, 44.49], [-6.11, -0.01, 42.53], [-1.41, -0.02, 40.58], [-7.28, -2.03, 39.93], [-1.4, -0.01, 38.19], [-7.28, -2.03, 37.6], [-6.11, -0.02, 35.74], [-1.4, -0.01, 33.87], [-7.28, -2.03, 33.28], [-1.4, -0.01, 31.54], [-7.29, -2.03, 30.95], [-6.11, -0.01, 29.08], [-1.44, -0.02, 27.24], [-7.31, -2.11, 26.75], [-4.94, -2.03, 45.05], [-3.76, -4.05, 44.49], [-2.58, -2.03, 42.53], [-4.94, -2.03, 40.58], [-3.75, -4.05, 39.93], [-4.94, -2.03, 38.19], [-3.75, -4.05, 37.6], [-2.57, -2.03, 35.74], [-4.93, -2.03, 33.87], [-3.75, -4.05, 33.28], [-4.94, -2.03, 31.54], [-3.75, -4.05, 30.95], [-2.59, -2.03, 29.09], [-4.96, -2.0, 27.18], [-3.71, -3.91, 26.59], [-4.94, -6.07, 45.05], [-3.76, -8.09, 44.49], [-2.58, -6.07, 42.53], [-4.94, -6.07, 40.58], [-3.75, -8.09, 39.93], [-4.94, -6.07, 38.19], [-3.75, -8.09, 37.6], [-2.57, -6.07, 35.74], [-4.93, -6.07, 33.87], [-3.75, -8.09, 33.28], [-4.94, -6.07, 31.54], [-3.75, -8.08, 30.95], [-2.57, -6.05, 29.08], [-4.96, -6.01, 27.19], [-3.72, -7.88, 26.63], [-1.41, -4.05, 45.05], [-7.29, -6.07, 44.49], [-6.11, -4.05, 42.53], [-1.41, -4.05, 40.58], [-7.28, -6.07, 39.93], [-1.4, -4.05, 38.19], [-7.28, -6.07, 37.6], [-6.11, -4.05, 35.74], [-1.4, -4.05, 33.87], [-7.28, -6.07, 33.28], [-1.4, -4.05, 31.54], [-7.28, -6.07, 30.95], [-6.11, -4.06, 29.08], [-1.44, -4.08, 27.21], [-7.25, -6.27, 26.63], [-4.94, -10.11, 45.05], [-3.76, -12.12, 44.49], [-2.58, -10.1, 42.53], [-4.94, -10.11, 40.58], [-3.75, -12.12, 39.93], [-4.94, -10.1, 38.19], [-3.75, -12.12, 37.6], [-2.57, -10.11, 35.74], [-4.93, -10.1, 33.87], [-3.75, -12.12, 33.28], [-4.94, -10.1, 31.54], [-3.75, -12.12, 30.95], [-2.58, -10.09, 29.08], [-4.97, -10.08, 27.21], [-3.78, -12.05, 26.76], [-8.47, -8.09, 45.05], [-7.29, -10.1, 44.49], [-6.11, -8.09, 42.53], [-8.47, -8.09, 40.58], [-7.28, -10.1, 39.93], [-8.47, -8.09, 38.19], [-7.28, -10.1, 37.6], [-6.11, -8.09, 35.74], [-8.46, -8.09, 33.87], [-7.28, -10.1, 33.28], [-8.47, -8.09, 31.54], [-7.29, -10.1, 30.95], [-6.1, -8.1, 29.08], [-8.5, -8.14, 27.19], [-7.24, -10.24, 26.59], [-8.47, -12.12, 45.05], [-3.76, -0.01, 44.49], [-6.11, -12.12, 42.53], [-8.47, -12.12, 40.58], [-3.75, -0.01, 39.93], [-8.47, -12.12, 38.19], [-3.75, -0.01, 37.6], [-6.11, -12.12, 35.74], [-8.46, -12.12, 33.87], [-3.75, -0.01, 33.28], [-8.47, -12.12, 31.54], [-3.76, -0.01, 30.95], [-6.12, -12.13, 29.09], [-8.49, -12.15, 27.18], [-3.7, -0.01, 26.58]], "largest_force_eV_per_A": 0.075}, "run_times": ["structure search with the learned potential PET-MAD and D3 (249 atoms): 474 s on 16 vCPUs (AMD EPYC).", "r²SCAN+rVV10 potentials and edges of a bulk crystal in our DFT code, 2 runs (3 to 5 atoms): 6 to 7 s each on 16 vCPUs (AMD EPYC, Intel Xeon).", "HSE06 band edges of a bulk crystal in our DFT code (3 atoms): 8 s on 16 vCPUs (Intel Xeon).", "HSE06 band edges of a bulk crystal in our DFT code (5 atoms): 36 s on 16 vCPUs (AMD EPYC).", "r²SCAN+rVV10 relaxation of a slab in our DFT code, 3 runs (105 to 249 atoms): 73 to 1,929 s each on 16 vCPUs (Intel Xeon).", "r²SCAN+rVV10 single point of a slab in our DFT code, 3 runs (105 to 249 atoms): 41 to 639 s each on 16 vCPUs (Intel Xeon)."]}